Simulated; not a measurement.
{"series": "A film of Hf₀.₅Zr₀.₅O₂, 8 cation planes thick, at the polar bulk's lattice, between O-ended IrO₂(100) electrodes", "what_changes": "the film's phase, on a face of the fluorite's cube", "about": "These values are gathered from the members' own records, and the series may have further members that aren't given here. A pair of members is compared in the methods that have both. The methods disagree on it if two put it in opposite orders, each by more than any stated margin, and it's otherwise too close to tell if one is within that margin. Signs are counted likewise. A percentage is null where the mean size is within the margin. Agreement between methods doesn't show that they're right.", "quantities": [{"quantity": "the mean of the two faces' electron barriers, with HSE06's band edges, in eV", "methods_and_checks": ["Each is a shorted, periodic stack at 0 K, relaxed in r²SCAN+rVV10 in VASP from one domain, with interfaces that the learned potential PET-MAD proposed. The other methods are single points on that structure. The electrodes are strained onto the film, by amounts and in cells that can differ between members. An alloy is one ordered arrangement. A stack with an electrode of pure Fe, Co or Ni has collinear spin, and any other has no spin, even if it's magnetic. A barrier is the distance from the Fermi level to the film's band edge, extrapolated to its outermost cations along the straight line of the electrostatic potential at its middle's atoms, whose slope is the field. In a polar (001) fluorite that line is fitted with a tail from each face, which falls to 31% a plane, so its field is the one that the middle would have without the faces' distortions. The values with HSE06's edges are r²SCAN+rVV10's, moved by HSE06's shift of the edge in the film's bulk, so for one bulk their changes are r²SCAN+rVV10's own. These ideal interfaces miss our marks against measured ones, which are rough, oxidised and full of defects. Our 52 barriers with HSE06's edges are a mean of 0.6 eV (28%) off, counting three that we couldn't calculate as wholly wrong, and their changes between electrodes 0.47 eV (94%), with 71% of signs right. In GaN the Fermi level always came out too near the valence band, by up to 1.2 eV. In our own tests, HSE06 in the whole stack differed from its edges alone by a mean of 0.15 eV, and by up to 0.7 (25%). An electrode twice as thick moved two stacks' barriers by up to 0.07 eV (3%), and Quantum ESPRESSO matched VASP's PBEsol barriers to a mean of 0.01 eV (under 1%). Faces of nearly the same energy can have very different barriers, and the search can miss a lower one. Between HfO₂, Hf₀.₅Zr₀.₅O₂ and ZrO₂ on one electrode, beyond the usual shift between those films, 30% of the barriers differed by over 0.25 eV (14% of their mean), and the worst by 2.5 eV, which can reverse the change on switching. So such a difference may come from the face that was found, and not from the film or electrode."], "members": [{"member": "monoclinic (P2₁/c)", "note": "The film is reconstructed at a face, which can move a barrier by several tenths of an eV. It has doubts on spin.", "HSE06's edges on r²SCAN+rVV10's line-up": 2.87}, {"member": "polar (Pca2₁)", "note": "The film is reconstructed at a face, which can move a barrier by several tenths of an eV.", "HSE06's edges on r²SCAN+rVV10's line-up": 3.12}, {"member": "tetragonal (P4₂/nmc)", "note": "The film is reconstructed at a face, which can move a barrier by several tenths of an eV. It has doubts on spin.", "HSE06's edges on r²SCAN+rVV10's line-up": 3.1}]}, {"quantity": "the mean of the two faces' electron barriers, in eV", "methods_and_checks": ["Each is a shorted, periodic stack at 0 K, relaxed in r²SCAN+rVV10 in VASP from one domain, with interfaces that the learned potential PET-MAD proposed. The other methods are single points on that structure. The electrodes are strained onto the film, by amounts and in cells that can differ between members. An alloy is one ordered arrangement. A stack with an electrode of pure Fe, Co or Ni has collinear spin, and any other has no spin, even if it's magnetic. A barrier is the distance from the Fermi level to the film's band edge, extrapolated to its outermost cations along the straight line of the electrostatic potential at its middle's atoms, whose slope is the field. In a polar (001) fluorite that line is fitted with a tail from each face, which falls to 31% a plane, so its field is the one that the middle would have without the faces' distortions. These ideal interfaces miss our marks against measured ones, which are rough, oxidised and full of defects. Our 52 barriers with HSE06's edges are a mean of 0.6 eV (28%) off, counting three that we couldn't calculate as wholly wrong, and their changes between electrodes 0.47 eV (94%), with 71% of signs right. In GaN the Fermi level always came out too near the valence band, by up to 1.2 eV. In our own tests, HSE06 in the whole stack differed from its edges alone by a mean of 0.15 eV, and by up to 0.7 (25%). An electrode twice as thick moved two stacks' barriers by up to 0.07 eV (3%), and Quantum ESPRESSO matched VASP's PBEsol barriers to a mean of 0.01 eV (under 1%). Faces of nearly the same energy can have very different barriers, and the search can miss a lower one. Between HfO₂, Hf₀.₅Zr₀.₅O₂ and ZrO₂ on one electrode, beyond the usual shift between those films, 30% of the barriers differed by over 0.25 eV (14% of their mean), and the worst by 2.5 eV, which can reverse the change on switching. So such a difference may come from the face that was found, and not from the film or electrode."], "members": [{"member": "monoclinic (P2₁/c)", "note": "The film is reconstructed at a face, which can move a barrier by several tenths of an eV. It has doubts on spin.", "r²SCAN+rVV10": 2.48, "PBEsol": 2.03, "LDA": 1.99, "RPBE": 2.16, "TASK": 3.06}, {"member": "polar (Pca2₁)", "note": "The film is reconstructed at a face, which can move a barrier by several tenths of an eV.", "r²SCAN+rVV10": 2.7, "PBEsol": 2.26, "LDA": 2.21, "RPBE": 2.36, "TASK": 3.23}, {"member": "tetragonal (P4₂/nmc)", "note": "The film is reconstructed at a face, which can move a barrier by several tenths of an eV. It has doubts on spin.", "r²SCAN+rVV10": 2.66, "PBEsol": 2.21, "LDA": 2.15, "RPBE": 2.3, "TASK": 3.16}], "agreement": {"margin": 0.05, "all methods": {"on_each_member's_sign": {"agree": 3, "disagree": 0}, "on_each_pair's_order": {"agree": 2, "disagree": 0, "too_close_to_tell": 1}}, "PBEsol against r²SCAN+rVV10": {"on_each_member's_sign": {"agree": 3, "disagree": 0}, "on_each_pair's_order": {"agree": 2, "disagree": 0, "too_close_to_tell": 1}, "mean_difference": -0.447, "mean_absolute_difference_as_percent_of_the_mean_size": 17.1, "mean_absolute_difference_in_changes_between_members_as_percent_of_their_mean_size": 4.5}, "LDA against r²SCAN+rVV10": {"on_each_member's_sign": {"agree": 3, "disagree": 0}, "on_each_pair's_order": {"agree": 2, "disagree": 0, "too_close_to_tell": 1}, "mean_difference": -0.497, "mean_absolute_difference_as_percent_of_the_mean_size": 19.0, "mean_absolute_difference_in_changes_between_members_as_percent_of_their_mean_size": 9.1}, "RPBE against r²SCAN+rVV10": {"on_each_member's_sign": {"agree": 3, "disagree": 0}, "on_each_pair's_order": {"agree": 2, "disagree": 0, "too_close_to_tell": 1}, "mean_difference": -0.34, "mean_absolute_difference_as_percent_of_the_mean_size": 13.0, "mean_absolute_difference_in_changes_between_members_as_percent_of_their_mean_size": 18.2}, "TASK against r²SCAN+rVV10": {"on_each_member's_sign": {"agree": 3, "disagree": 0}, "on_each_pair's_order": {"agree": 2, "disagree": 0, "too_close_to_tell": 1}, "mean_difference": 0.537, "mean_absolute_difference_as_percent_of_the_mean_size": 20.5, "mean_absolute_difference_in_changes_between_members_as_percent_of_their_mean_size": 36.4}}}, {"quantity": "the energy over the polar capacitor's, in meV per formula unit", "methods_and_checks": ["Each is a shorted, periodic stack at 0 K, relaxed in r²SCAN+rVV10 in VASP from one domain, with interfaces that the learned potential PET-MAD proposed. The other methods are single points on that structure. The electrodes are strained onto the film, by amounts and in cells that can differ between members. An alloy is one ordered arrangement. A stack with an electrode of pure Fe, Co or Ni has collinear spin, and any other has no spin, even if it's magnetic. These energies have no measured values to be checked against. Faces of nearly the same energy can have very different barriers, and the search can miss a lower one. Between HfO₂, Hf₀.₅Zr₀.₅O₂ and ZrO₂ on one electrode, beyond the usual shift between those films, 30% of the barriers differed by over 0.25 eV (14% of their mean), and the worst by 2.5 eV, which can reverse the change on switching. So such a difference may come from the face that was found, and not from the film or electrode."], "members": [{"member": "monoclinic (P2₁/c)", "note": "The film is reconstructed at a face, which can move a barrier by several tenths of an eV. It has doubts on spin.", "r²SCAN+rVV10": 10.25, "PBEsol": 0.41, "LDA": 14.43, "RPBE": -30.49}, {"member": "tetragonal (P4₂/nmc)", "note": "The film is reconstructed at a face, which can move a barrier by several tenths of an eV. It has doubts on spin.", "r²SCAN+rVV10": -16.76, "PBEsol": -15.82, "LDA": -20.34, "RPBE": -5.23}], "agreement": {"margin": 3.0, "all methods": {"on_each_member's_sign": {"agree": 1, "disagree": 1}, "on_each_pair's_order": {"agree": 0, "disagree": 1}}, "PBEsol against r²SCAN+rVV10": {"on_each_member's_sign": {"agree": 1, "disagree": 0, "too_close_to_tell": 1}, "on_each_pair's_order": {"agree": 1, "disagree": 0}, "mean_difference": -4.45, "mean_absolute_difference_as_percent_of_the_mean_size": 39.9, "mean_absolute_difference_in_changes_between_members_as_percent_of_their_mean_size": 39.9}, "LDA against r²SCAN+rVV10": {"on_each_member's_sign": {"agree": 2, "disagree": 0}, "on_each_pair's_order": {"agree": 1, "disagree": 0}, "mean_difference": 0.3, "mean_absolute_difference_as_percent_of_the_mean_size": 28.7, "mean_absolute_difference_in_changes_between_members_as_percent_of_their_mean_size": 28.7}, "RPBE against r²SCAN+rVV10": {"on_each_member's_sign": {"agree": 1, "disagree": 1}, "on_each_pair's_order": {"agree": 0, "disagree": 1}, "mean_difference": -14.6, "mean_absolute_difference_as_percent_of_the_mean_size": 193.5, "mean_absolute_difference_in_changes_between_members_as_percent_of_their_mean_size": 193.5}}}]}